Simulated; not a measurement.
{"formula": "Ca4In3Ge", "space_group": "Pmm2", "property": "Bader charges", "method": {"name": "r²SCAN, with Bader's analysis of the density", "program": "our DFT code", "known_error": "In our tests on over 100 crystals, our DFT code's and VASP's mean charges of an element differed by 0.01 e in the median, and by about 0.3 e at most, in perchlorates, where our DFT code's match a calculation with all the electrons."}, "notes": ["Sites are numbered by element in the order of the structure's list, and are given only where an element's atoms differ by 0.05 e or more.", "A Bader charge is not an oxidation state: in a salt it's usually smaller, and in an alloy it also counts how the atoms share the space.", "Our own script averages the atoms' charges, and gives any maximum of the density on a bond between two like atoms of a non-metal or metalloid to those atoms.", "Electrons between the atoms, as in an electride, count as an atom's unless the density has a maximum there."], "values": {"mean_charges_e": {"Ca": 1.36, "In": -1.26, "Ge": -1.65}, "charges_of_unlike_sites_e": {"In1": -1.38, "In2": -1.08, "In3": -1.33}, "mean_basin_volumes_Å3": {"Ca": 16.4, "In": 42.9, "Ge": 40.2}}, "structure": {"cell": {"a": 4.526, "b": 4.446, "c": 11.651}, "sites": [["Ca", "1a", 0, 0, 0], ["Ca", "1b", 0, 0.5, 0.4918], ["Ca", "1c", 0.5, 0, 0.2683], ["Ca", "1d", 0.5, 0.5, 0.7922], ["In", "1a", 0, 0, 0.7169], ["In", "1b", 0, 0.5, 0.2069], ["In", "1c", 0.5, 0, 0.5592], ["Ge", "1d", 0.5, 0.5, 0.0618]], "relaxed_in": "r²SCAN", "starting_structure": "a guess, made by putting other elements into a known structure and scaling its cell"}, "ground_state": {"method": "r²SCAN", "program": "our DFT code", "energy_above_hull_meV_per_atom": 48, "magnetic_order": "none"}, "run_times": {"this_property": ["Our DFT code, r²SCAN single point with Bader charges (8 atoms, 384 k-points): 48 s on 4 vCPUs (AMD EPYC)."]}}